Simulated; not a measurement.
{"formula": "NpCm2N4", "space_group": "Pbam", "property": "effective masses", "method": {"name": "r²SCAN without spin–orbit coupling or phonons, as the bare bands' conductivity masses, averaged over each edge's carriers at 300 K", "program": "The DFT code and BoltzTraP2 26.3.1", "known_error": "We have no test on magnets or on f bands, whose masses depend strongly on the functional."}, "notes": ["A carrier's mass is the harmonic mean over directions.", "The distance to the next band is the least at one k-point, among the states within 0.1 eV of the edge.", "A density-of-states mass is that of one band with both spins which would hold as many carriers.", "The moments are held in their order, which a real crystal may have lost at 300 K. Another order, even of nearly the same energy, can halve or double a heavy mass.", "In reality an actinide's 5f bands are much changed by spin–orbit coupling and by correlation, which are left out, so the figures for any edge that is made of them are only a rough guide.", "Coordinates of k are in the reciprocal axes of the conventional cell.", "The remaining notes are on the crystal's structure and ground state.", "Nearly all the compounds of Cm from which the hull is built are copies of like elements' compounds, so a missing competing phase is likelier than usual.", "A partly filled 5f shell has several states in r²SCAN, and a calculation can end in one that is up to 0.1 eV per atom above the lowest, with another gap and another ranking of the magnetic orders.", "The ground state's moments on neptunium are the spins alone, without the orbital moments that spin–orbit coupling brings. The real moments on neptunium, and their order, may be quite different, or they may vanish.", "r²SCAN puts the filled 5f levels of neptunium too high and the empty ones too low, so the real gap may be much wider than r²SCAN's.", "The ground state's two gaps alone don't show whether spin–orbit coupling has inverted the bands.", "With spin–orbit coupling a gap in r²SCAN is usually too narrow, unless the bands are inverted, so it needn't be nearer the real one than the gap without.", "r²SCAN can choose the wrong magnetic order, or give one to a crystal that really has none."], "caution": "Some of these results are doubtful; see the notes after them.", "values": {"electron_mass_mₑ": 0.86, "electron_masses_by_direction_mₑ": {"along c": 0.64, "along a": 0.65, "along b": 2.5}, "electron_density_of_states_mass_mₑ": 1.1, "effective_density_of_conduction_states_at_300_K_per_cm3": 2.9e+19, "conduction_bottom_at": "zone-boundary point k = (0.5, 0.5, 0.5)", "distance_to_the_next_conduction_band_of_its_spin_eV": 0.0, "distance_to_the_conduction_bottom_of_the_other_spin_eV": 0.84, "hole_mass_mₑ": 0.63, "hole_masses_by_direction_mₑ": {"along b": 0.4, "along a": 0.47, "along c": 6.8}, "hole_density_of_states_mass_mₑ": 0.88, "effective_density_of_valence_states_at_300_K_per_cm3": 2.1e+19, "valence_top_at": "zone-boundary point k = (0, 0, 0.5)", "distance_to_the_next_valence_band_of_its_spin_eV": 0.43, "distance_to_the_valence_top_of_the_other_spin_eV": 0.79}, "structure": {"cell": {"a": 5.895, "b": 9.884, "c": 3.552}, "sites": [["Np", "2a", 0, 0, 0], ["Cm", "4h", 0.0634, 0.3229, 0.5], ["N", "4g", 0.1377, 0.8098, 0], ["N", "4h", 0.2277, 0.0448, 0.5]], "relaxed_in": "r²SCAN", "starting_structure": "a guess, made by putting other elements into another crystal's structure, with its cell estimated from like compounds, by learned potentials and a fit to DFT's volumes"}, "ground_state": {"method": "r²SCAN", "program": "dft", "energy_above_hull_meV_per_atom": 0, "magnetic_order": "ferromagnetic"}, "notes_on_the_results": {"notes": ["Spin–orbit coupling, which is left out, takes much of r²SCAN's gap, so the real masses may be far from these, and even several times lighter.", "Two bands of one spin meet at the conduction bottom, to within 5 meV.", "The gap of these bands, 0.21 eV, is well under HSE06's, 0.81, so their edges may be other states than the real ones, or have other shapes.", "The remaining notes are on the crystal's structure and ground state.", "The gap depends on the magnetic order: on the k-points of the final runs in r²SCAN, an order with opposed spins at +4.5 meV per Np or Cm atom has a gap about 0.5 eV wider than the given order's."]}, "run_times": {"this_property": ["r²SCAN single point with band energies, 7 runs (14 atoms, 192 k-points, spin-polarised): from 52 s to 96 s (both of those: bands at 320 k-points) on 16 vCPUs, summing to 8.5 min.", "BoltzTraP2, band interpolation and Boltzmann transport (14 atoms, 6 bands, 701 irreducible k-points): 18 s on 4 vCPUs (AMD EPYC).", "Together these used 2.3 vCPU-hours."]}}